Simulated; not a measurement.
{"series": "Diffusion of Cu along the Σ9 (221)[1-10] symmetric tilt boundary of metals", "what_changes": "the host", "about": "These values are gathered from the members' own records, and the series may have further members that aren't given here. A pair of members is compared in the methods that have both. The methods disagree on it if two put it in opposite orders, each by more than any stated margin, and it's otherwise too close to tell if one is within that margin. Signs are counted likewise. A percentage is null where the mean size is within the margin. Agreement between methods doesn't show that they're right.", "quantities": [{"quantity": "activation energy in the easiest direction, in eV", "methods_and_checks": [{"for": ["Al (fcc)", "Rh (fcc)", "Ir (fcc)", "Au (fcc)"], "about": "r²SCAN forms and saddles in the DFT code, from a learned potential's search, with the other methods as single points on those structures, scaled to their own lattices. They're at 0 K, with one defect in a small periodic cell. Each activation energy counts from the lowest state in its own cell, so a boundary that binds the mover can have a higher one than the crystal and still carry more. H, B, C, N and O were made to travel only as interstitials. This sort missed its lab check, of activation energies in metals. Differences between guests in one metal were off by 0.41 eV, or 148% of their measured size. Differences between metals' self-diffusion were off by 0.50 eV, or 54% of their measured size. Most guests' measurements are of the triple product, which includes segregation, and were compared with the route's top over the guest in the perfect crystal. The median of three of our higher-energy boundaries stood for a polycrystal. Each was taken in its easiest direction, though a real polycrystal needs the harder ones too."}, {"for": ["Co (fcc)", "Ni (fcc)"], "about": "Each activation energy counts from the lowest state in its own cell, so a boundary that binds the mover can have a higher one than the crystal and still carry more. H, B, C, N and O were made to travel only as interstitials. This sort missed its lab check, of activation energies in metals. Differences between guests in one metal were off by 0.41 eV, or 148% of their measured size. Differences between metals' self-diffusion were off by 0.50 eV, or 54% of their measured size. Most guests' measurements are of the triple product, which includes segregation, and were compared with the route's top over the guest in the perfect crystal. The median of three of our higher-energy boundaries stood for a polycrystal. Each was taken in its easiest direction, though a real polycrystal needs the harder ones too."}], "members": [{"member": "Al (fcc)", "r²SCAN": 0.57, "PBEsol": 0.49, "RPBE": 0.44}, {"member": "Co (fcc)"}, {"member": "Ni (fcc)"}, {"member": "Rh (fcc)", "r²SCAN": 1.87, "PBEsol": 1.98, "RPBE": 1.77}, {"member": "Ir (fcc)", "r²SCAN": 2.4, "PBEsol": 2.44, "RPBE": 2.33}, {"member": "Au (fcc)", "r²SCAN": 0.62, "PBEsol": 0.73, "RPBE": 0.64}]}, {"quantity": "segregation energy of the lowest state, in eV (negative where it's bound)", "methods_and_checks": [{"for": ["Al (fcc)", "Rh (fcc)", "Ir (fcc)", "Au (fcc)"], "about": "r²SCAN forms and saddles in the DFT code, from a learned potential's search, with the other methods as single points on those structures, scaled to their own lattices. They're at 0 K, with one defect in a small periodic cell. Each activation energy counts from the lowest state in its own cell, so a boundary that binds the mover can have a higher one than the crystal and still carry more. H, B, C, N and O were made to travel only as interstitials. This sort missed its lab check, of activation energies in metals. Differences between guests in one metal were off by 0.41 eV, or 148% of their measured size. Differences between metals' self-diffusion were off by 0.50 eV, or 54% of their measured size. Most guests' measurements are of the triple product, which includes segregation, and were compared with the route's top over the guest in the perfect crystal. The median of three of our higher-energy boundaries stood for a polycrystal. Each was taken in its easiest direction, though a real polycrystal needs the harder ones too."}, {"for": ["Co (fcc)", "Ni (fcc)"], "about": "Each activation energy counts from the lowest state in its own cell, so a boundary that binds the mover can have a higher one than the crystal and still carry more. H, B, C, N and O were made to travel only as interstitials. This sort missed its lab check, of activation energies in metals. Differences between guests in one metal were off by 0.41 eV, or 148% of their measured size. Differences between metals' self-diffusion were off by 0.50 eV, or 54% of their measured size. Most guests' measurements are of the triple product, which includes segregation, and were compared with the route's top over the guest in the perfect crystal. The median of three of our higher-energy boundaries stood for a polycrystal. Each was taken in its easiest direction, though a real polycrystal needs the harder ones too."}], "members": [{"member": "Al (fcc)", "r²SCAN": -0.35, "PBEsol": -0.4, "RPBE": -0.27}, {"member": "Co (fcc)"}, {"member": "Ni (fcc)"}, {"member": "Rh (fcc)", "r²SCAN": -0.13, "PBEsol": -0.14, "RPBE": -0.11}, {"member": "Ir (fcc)", "r²SCAN": -0.21, "PBEsol": -0.22, "RPBE": -0.2}, {"member": "Au (fcc)", "r²SCAN": -0.01, "PBEsol": -0.01, "RPBE": -0.02}]}, {"quantity": "activation energy in the easiest direction less the perfect crystal's, in eV", "methods_and_checks": [{"for": ["Al (fcc)", "Rh (fcc)", "Ir (fcc)", "Au (fcc)"], "about": "r²SCAN forms and saddles in the DFT code, from a learned potential's search, with the other methods as single points on those structures, scaled to their own lattices. They're at 0 K, with one defect in a small periodic cell. Each activation energy counts from the lowest state in its own cell, so a boundary that binds the mover can have a higher one than the crystal and still carry more. H, B, C, N and O were made to travel only as interstitials. This sort missed its lab check, of activation energies in metals. Differences between guests in one metal were off by 0.41 eV, or 148% of their measured size. Differences between metals' self-diffusion were off by 0.50 eV, or 54% of their measured size. Most guests' measurements are of the triple product, which includes segregation, and were compared with the route's top over the guest in the perfect crystal. The median of three of our higher-energy boundaries stood for a polycrystal. Each was taken in its easiest direction, though a real polycrystal needs the harder ones too."}, {"for": ["Co (fcc)", "Ni (fcc)"], "about": "Each activation energy counts from the lowest state in its own cell, so a boundary that binds the mover can have a higher one than the crystal and still carry more. H, B, C, N and O were made to travel only as interstitials. This sort missed its lab check, of activation energies in metals. Differences between guests in one metal were off by 0.41 eV, or 148% of their measured size. Differences between metals' self-diffusion were off by 0.50 eV, or 54% of their measured size. Most guests' measurements are of the triple product, which includes segregation, and were compared with the route's top over the guest in the perfect crystal. The median of three of our higher-energy boundaries stood for a polycrystal. Each was taken in its easiest direction, though a real polycrystal needs the harder ones too."}], "members": [{"member": "Al (fcc)", "r²SCAN": -0.81, "PBEsol": -0.85, "RPBE": -0.7}, {"member": "Co (fcc)"}, {"member": "Ni (fcc)"}, {"member": "Rh (fcc)", "r²SCAN": -1.57, "PBEsol": -1.81, "RPBE": -1.44}, {"member": "Ir (fcc)", "r²SCAN": -1.61, "PBEsol": -1.92, "RPBE": -1.48}, {"member": "Au (fcc)", "r²SCAN": -0.32, "PBEsol": -0.52, "RPBE": -0.14}]}, {"quantity": "activation energy of that mover's dilute flux in the easiest direction less the perfect crystal's, in eV (with the segregation energy counted)", "methods_and_checks": [{"for": ["Al (fcc)", "Rh (fcc)", "Ir (fcc)", "Au (fcc)"], "about": "r²SCAN forms and saddles in the DFT code, from a learned potential's search, with the other methods as single points on those structures, scaled to their own lattices. They're at 0 K, with one defect in a small periodic cell. Each activation energy counts from the lowest state in its own cell, so a boundary that binds the mover can have a higher one than the crystal and still carry more. H, B, C, N and O were made to travel only as interstitials. This sort missed its lab check, of activation energies in metals. Differences between guests in one metal were off by 0.41 eV, or 148% of their measured size. Differences between metals' self-diffusion were off by 0.50 eV, or 54% of their measured size. Most guests' measurements are of the triple product, which includes segregation, and were compared with the route's top over the guest in the perfect crystal. The median of three of our higher-energy boundaries stood for a polycrystal. Each was taken in its easiest direction, though a real polycrystal needs the harder ones too."}, {"for": ["Co (fcc)", "Ni (fcc)"], "about": "Each activation energy counts from the lowest state in its own cell, so a boundary that binds the mover can have a higher one than the crystal and still carry more. H, B, C, N and O were made to travel only as interstitials. This sort missed its lab check, of activation energies in metals. Differences between guests in one metal were off by 0.41 eV, or 148% of their measured size. Differences between metals' self-diffusion were off by 0.50 eV, or 54% of their measured size. Most guests' measurements are of the triple product, which includes segregation, and were compared with the route's top over the guest in the perfect crystal. The median of three of our higher-energy boundaries stood for a polycrystal. Each was taken in its easiest direction, though a real polycrystal needs the harder ones too."}], "members": [{"member": "Al (fcc)", "r²SCAN": -1.16, "PBEsol": -1.24, "RPBE": -0.97}, {"member": "Co (fcc)"}, {"member": "Ni (fcc)"}, {"member": "Rh (fcc)", "r²SCAN": -1.7, "PBEsol": -1.94, "RPBE": -1.55}, {"member": "Ir (fcc)", "r²SCAN": -1.82, "PBEsol": -2.14, "RPBE": -1.69}, {"member": "Au (fcc)", "r²SCAN": -0.32, "PBEsol": -0.52, "RPBE": -0.16}]}]}